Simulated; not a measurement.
{"material": "P4₂/m PdS(110) on P6₃/mmc BN(0001)", "family": "junctions of semiconductors and insulators", "design": {"substrate": "BN", "film": "PdS", "fit": 1}, "method": "One abrupt interface between two stoichiometric slabs in vacuum, at 0 K, with the film strained to the substrate. Indices are on the axes of each space group's standard setting. Each crystal was relaxed beforehand in r²SCAN+rVV10 in VASP. The learned potential PET-MAD ranked its faces and endings, and with D3 chose the arrangement, and but for magnetic metals and some other magnets set the film's thinning and inner displacements and each slab's far face, which DFT holds as they are. r²SCAN+rVV10 in our DFT code (PAW, 480 eV, dipole correction) relaxed up to 6 Å on each side of the interface, and the same atoms of each slab alone, for up to three pairs of endings. The values are those of the pair with the highest work of separation less the cost of its two cuts, which is the potential's less what the bare slabs gain in DFT. Band edges are those of the unstrained bulk crystals in HSE06, plus any spin–orbit shift from r²SCAN in VASP, lined up by the atoms' potentials in each slab's middle, and followed to the interface along any field there.", "check_against_measurements": {"summary": "The valence offsets were compared with published measurements on 103 pairs, whatever face was measured, and the conduction offsets on 40, many of them derived from measured gaps. They were 0.91 and 0.93 eV off (root mean square). Half of the valence offsets were within 0.38 eV, but 19 missed by over 1 eV, and the worst by 3.9 eV. Sorted afterwards, those with a face that is said to be made neutral by a partly filled plane, or with a warning of a field, did no better than predicting no change, and those with a gap of over 6 eV were about 1.2 eV off. The work and the dipole are unchecked. About a fifth of the library was added after this comparison: most of its magnets, ordered alloys and semimetals, every crystal of over 24 atoms, and those with Pr, Nd or a noble gas.", "properties": {"valence offset": {"bar": "missed, with a mean error in a change of 0.92 eV, against a bar of 0.35 and 1.76 for predicting no change", "least_change_taken_as_resolved": "0.95 eV"}, "conduction offset": {"bar": "missed, with a mean error in a change of 0.70 eV, against a bar of 0.35 and 1.42 for predicting no change", "least_change_taken_as_resolved": "0.95 eV"}}}, "warnings": ["Nothing tests how far the two crystals would react in time, or whether this interface could be grown. Other faces, endings or oxygen contents can give very different values."], "caution": "Some of these results are doubtful; see the notes after them.", "substrate": {"formula": "BN", "space_group": "P6_3/mmc", "lattice_lengths_A": [2.502, 2.502, 6.471], "face": "(0001)", "cells_in_the_ending": 1, "outer_planes_before_relaxing": "BN, BN at 3.2 Å", "on_the_relaxed_bare_face": "each element's outermost atom lies at a depth of 0.0 Å for B and 0.0 Å for N", "hse06_gap_eV": 5.52, "r2scan_rvv10_gap_without_spin_orbit_coupling_eV": 4.72, "spin_orbit_coupling_included": false, "bare_ionisation_energy_eV": 6.58, "bare_electron_affinity_eV": 1.07}, "film": {"formula": "PdS", "space_group": "P4_2/m", "lattice_lengths_A": [6.448, 6.448, 6.615], "face": "(110)", "cells_in_the_ending": 1, "outer_planes_before_relaxing": "PdS₂, Pd₂ at 1.2 Å, S₂ at 1.8 Å, Pd₂ at 2.3 Å (the cut goes through a plane of Pd₂S₄, and leaves it partly filled, with PdS₂)", "on_the_relaxed_bare_face": "each element's outermost atom lies at a depth of 0.0 Å for S and 0.5 Å for Pd", "note": "The lattice lengths are the unstrained crystal's, and the bare levels the strained film's.", "hse06_gap_eV": 0.88, "r2scan_rvv10_gap_without_spin_orbit_coupling_eV": 0.17, "spin_orbit_coupling_included": true, "bare_ionisation_energy_eV": 6.85, "bare_electron_affinity_eV": 5.97}, "fit": "1 cell of PdS(110) on 11 of BN(0001), with [001] along [5-4-10], in 59.6 Å² and 212 atoms; the film is strained by +2.1% and −3.2% in the plane and +0.7% along its normal", "values": {"valence_offset_eV": 0.0, "conduction_offset_eV": -4.63, "work_of_separation_J_per_m2": 0.24, "shortest_distance_across_A": 3.23, "interface_dipole_eV": 0.27, "alignment": "between types I and II, as the two valence edges are nearly level"}, "standard_errors": {}, "definitions": {"valence_offset_eV": "The film's valence edge less the substrate's.", "conduction_offset_eV": "The film's conduction edge less the substrate's.", "work_of_separation_J_per_m2": "The energy to part the interface into two relaxed slabs, with the film still strained.", "shortest_distance_across_A": "The shortest distance between an atom of the substrate and one of the film.", "interface_dipole_eV": "How far joining raises the film's levels against the substrate's, from where a common vacuum level puts them."}, "search": ["the learned potential PET-MAD, with D3's dispersion, relaxed 32 placings, and has a work of separation of 0.27 J/m² for this one", "BN ends, before relaxing and in one cell of its face, in BN, BN at 3.2 Å", "PdS ends, before relaxing and in one cell of its face, in PdS₂, Pd₂ at 1.2 Å, S₂ at 1.8 Å, Pd₂ at 2.3 Å (the cut goes through a plane of Pd₂S₄, and leaves it partly filled, with PdS₂)"], "other_endings": [], "bonding": "shortest distance across 3.23 Å (S–B, the film's atom first); contacts within 1.17 times their covalent radii and 0.7 Å of both atoms' shortest: none", "structure": {"cell_A": [[-1.251, 6.501, 0.0], [-8.758, -2.167, 0.0], [0.0, 0.0, 56.0]], "symbols": "B N B N B N B N B N B N B N B N B N B N B N B N B N B N B N B N B N B N B N B N B N B N B N B N B N B N B N B N B N B N B N B N B N B N B N B N B N B N B N B N B N B N B N B N B N B N B N B N B N B N B N B N B N B N B N B N B N B N B N B N B N B N B N B N B N B N Pd S S Pd Pd S S Pd Pd S S Pd Pd S S Pd Pd S S Pd Pd S S Pd Pd S S Pd Pd S S Pd Pd S S Pd Pd S S Pd Pd S S Pd Pd S S Pd Pd S S Pd Pd S S Pd Pd S S Pd Pd S S Pd Pd S S Pd Pd S S Pd Pd S S Pd Pd S S Pd", "substrate_atoms": 132, "positions_from_the_learned_potential_A": [[-7.49, 1.44, 6.69], [-6.24, 0.72, 6.69], [-6.27, 0.71, 10.01], [-7.52, 1.44, 10.01], [-7.51, 1.44, 13.38], [-6.26, 0.72, 13.38], [-6.26, 0.72, 16.62], [-7.51, 1.44, 16.62], [-7.49, 1.46, 19.98], [-6.24, 0.74, 19.97], [-6.24, 0.76, 23.28], [-7.49, 1.48, 23.33], [-8.74, 3.61, 6.69], [-7.49, 2.89, 6.69], [-7.52, 2.88, 10.01], [-8.77, 3.6, 10.01], [-8.76, 3.61, 13.38], [-7.51, 2.89, 13.38], [-7.51, 2.89, 16.62], [-8.76, 3.61, 16.62], [-8.74, 3.63, 19.98], [-7.49, 2.91, 19.97], [-7.49, 2.93, 23.3], [-8.74, 3.65, 23.36], [-4.99, 1.44, 6.69], [-3.74, 0.72, 6.69], [-3.76, 0.71, 10.01], [-5.01, 1.44, 10.01], [-5.0, 1.44, 13.38], [-3.75, 0.72, 13.38], [-3.75, 0.72, 16.62], [-5.0, 1.44, 16.62], [-4.99, 1.46, 19.98], [-3.74, 0.74, 19.97], [-3.74, 0.76, 23.27], [-4.99, 1.49, 23.22], [-6.24, 3.61, 6.69], [-4.99, 2.89, 6.69], [-5.01, 2.88, 10.01], [-6.27, 3.6, 10.01], [-6.26, 3.61, 13.38], [-5.0, 2.89, 13.38], [-5.0, 2.89, 16.62], [-6.26, 3.61, 16.62], [-6.24, 3.63, 19.98], [-4.99, 2.91, 19.97], [-4.99, 2.93, 23.24], [-6.24, 3.65, 23.21], [-6.24, -0.72, 6.69], [-6.24, 5.06, 6.69], [-6.27, 5.05, 10.01], [-6.27, -0.73, 10.01], [-6.26, -0.72, 13.38], [-6.26, 5.06, 13.38], [-6.26, 5.06, 16.62], [-6.26, -0.72, 16.62], [-6.24, -0.7, 19.97], [-6.24, 5.07, 19.97], [-6.24, 5.1, 23.25], [-6.24, -0.68, 23.28], [-2.49, 1.44, 6.69], [-1.23, 0.72, 6.69], [-1.26, 0.71, 10.01], [-2.51, 1.44, 10.01], [-2.5, 1.44, 13.38], [-1.25, 0.72, 13.38], [-1.25, 0.72, 16.62], [-2.5, 1.44, 16.62], [-2.49, 1.46, 19.98], [-1.24, 0.74, 19.98], [-1.24, 0.76, 23.36], [-2.49, 1.48, 23.32], [-3.74, 3.61, 6.69], [-2.49, 2.89, 6.69], [-2.51, 2.88, 10.01], [-3.76, 3.6, 10.01], [-3.75, 3.61, 13.38], [-2.5, 2.89, 13.38], [-2.5, 2.89, 16.62], [-3.75, 3.61, 16.62], [-3.74, 3.63, 19.98], [-2.49, 2.91, 19.97], [-2.49, 2.93, 23.33], [-3.74, 3.65, 23.26], [-3.74, -0.72, 6.69], [-3.74, 5.06, 6.69], [-3.76, 5.05, 10.01], [-3.76, -0.73, 10.01], [-3.75, -0.72, 13.38], [-3.75, 5.06, 13.38], [-3.75, 5.06, 16.62], [-3.75, -0.72, 16.62], [-3.74, -0.71, 19.98], [-3.74, 5.07, 19.97], [-3.74, 5.09, 23.29], [-3.74, -0.68, 23.24], [-8.74, -0.72, 6.69], [-7.49, -1.44, 6.69], [-7.52, -1.45, 10.01], [-8.77, -0.73, 10.01], [-8.76, -0.72, 13.38], [-7.51, -1.44, 13.38], [-7.51, -1.44, 16.62], [-8.76, -0.72, 16.62], [-8.75, -0.71, 19.98], [-7.49, -1.43, 19.98], [-7.49, -1.4, 23.34], [-8.75, -0.68, 23.38], [-1.23, 3.61, 6.69], [-8.74, 0.72, 6.69], [-8.77, 0.71, 10.01], [-1.26, 3.6, 10.01], [-1.25, 3.61, 13.38], [-8.76, 0.72, 13.38], [-8.76, 0.72, 16.62], [-1.25, 3.61, 16.62], [-1.24, 3.63, 19.98], [-8.75, 0.74, 19.98], [-8.74, 0.76, 23.37], [-1.24, 3.65, 23.37], [-2.49, 5.78, 6.69], [-1.23, 5.06, 6.69], [-1.26, 5.05, 10.01], [-2.51, 5.77, 10.01], [-2.5, 5.78, 13.38], [-1.25, 5.06, 13.38], [-1.25, 5.06, 16.62], [-2.5, 5.78, 16.62], [-2.49, 5.8, 19.98], [-1.24, 5.07, 19.98], [-1.24, 5.1, 23.37], [-2.49, 5.82, 23.36], [-3.49, 5.57, 48.24], [-4.42, 3.77, 49.31], [-3.83, 0.33, 49.28], [-6.21, 4.96, 48.25], [-3.44, 2.18, 47.91], [-6.64, -0.11, 47.61], [-7.13, 2.92, 47.68], [-9.27, 2.59, 46.96], [-8.64, -0.92, 46.89], [-2.65, 3.98, 46.56], [-2.13, 0.82, 46.48], [-5.87, 1.6, 46.18], [-4.35, 5.34, 45.65], [-4.9, 0.01, 44.72], [-5.48, 3.47, 44.78], [-7.48, 4.61, 44.74], [-2.5, 2.43, 44.74], [-8.83, 2.75, 44.72], [-8.24, -0.8, 44.65], [-1.87, 6.02, 43.7], [-7.89, 1.11, 43.41], [-2.25, 0.98, 42.93], [-2.75, 3.96, 42.99], [-4.99, 3.52, 42.47], [-4.42, 0.26, 42.42], [-7.15, 2.81, 41.94], [-6.66, -0.17, 41.88], [-1.51, 2.68, 41.47], [-8.79, 4.27, 41.18], [-0.52, 1.07, 40.11], [-1.11, 4.59, 40.17], [-3.14, 5.69, 40.15], [-6.89, 1.35, 40.14], [-4.5, 3.8, 40.18], [-3.91, 0.28, 40.12], [-6.25, 4.93, 39.11], [-3.51, 2.19, 38.82], [-6.63, -0.11, 38.34], [-7.13, 2.88, 38.4], [-9.37, 2.44, 37.87], [-8.79, -0.82, 37.83], [-2.77, 3.89, 37.35], [-2.28, 0.91, 37.29], [-5.89, 1.6, 36.88], [-4.41, 5.36, 36.59], [-4.9, -0.01, 35.52], [-5.49, 3.51, 35.58], [-7.52, 4.6, 35.56], [-2.52, 2.43, 35.55], [-8.88, 2.72, 35.59], [-8.29, -0.81, 35.53], [-1.87, 6.02, 34.52], [-7.89, 1.11, 34.23], [-2.25, 0.98, 33.75], [-2.75, 3.96, 33.81], [-4.99, 3.52, 33.28], [-4.42, 0.26, 33.24], [-7.15, 2.81, 32.76], [-6.66, -0.17, 32.7], [-1.51, 2.68, 32.29], [-8.8, 4.27, 32.04], [-0.55, 1.04, 30.99], [-1.16, 4.6, 31.06], [-3.18, 5.68, 30.98], [-6.91, 1.36, 30.95], [-4.53, 3.8, 30.99], [-3.94, 0.29, 30.94], [-6.3, 4.95, 29.93], [-3.5, 2.19, 29.64], [-6.71, -0.14, 29.16], [-7.26, 2.94, 29.25], [-9.44, 2.44, 28.8], [-8.83, -0.85, 28.75], [-2.82, 3.92, 28.15], [-2.25, 0.82, 28.12], [-6.07, 1.63, 27.76], [-4.56, 5.33, 27.49], [-4.79, 0.26, 26.34], [-5.45, 3.45, 26.39], [-3.52, 2.18, 26.77]], "relaxed_positions_A": [[-7.49, 1.44, 6.69], [-6.24, 0.72, 6.69], [-6.27, 0.71, 10.01], [-7.52, 1.44, 10.01], [-7.51, 1.44, 13.38], [-6.26, 0.72, 13.38], [-6.26, 0.72, 16.62], [-7.51, 1.44, 16.62], [-7.5, 1.46, 19.95], [-6.25, 0.74, 19.94], [-6.25, 0.77, 23.23], [-7.51, 1.49, 23.27], [-8.74, 3.61, 6.69], [-7.49, 2.89, 6.69], [-7.52, 2.88, 10.01], [-8.77, 3.6, 10.01], [-8.76, 3.61, 13.38], [-7.51, 2.89, 13.38], [-7.51, 2.89, 16.62], [-8.76, 3.61, 16.62], [-8.75, 3.63, 19.95], [-7.5, 2.91, 19.94], [-7.5, 2.94, 23.25], [-8.76, 3.66, 23.29], [-4.99, 1.44, 6.69], [-3.74, 0.72, 6.69], [-3.76, 0.71, 10.01], [-5.01, 1.44, 10.01], [-5.0, 1.44, 13.38], [-3.75, 0.72, 13.38], [-3.75, 0.72, 16.62], [-5.0, 1.44, 16.62], [-4.99, 1.46, 19.94], [-3.74, 0.74, 19.94], [-3.76, 0.77, 23.23], [-5.0, 1.49, 23.19], [-6.24, 3.61, 6.69], [-4.99, 2.89, 6.69], [-5.01, 2.88, 10.01], [-6.27, 3.6, 10.01], [-6.26, 3.61, 13.38], [-5.0, 2.89, 13.38], [-5.0, 2.89, 16.62], [-6.26, 3.61, 16.62], [-6.25, 3.63, 19.94], [-4.99, 2.91, 19.93], [-5.01, 2.94, 23.2], [-6.26, 3.66, 23.18], [-6.24, -0.72, 6.69], [-6.24, 5.06, 6.69], [-6.27, 5.05, 10.01], [-6.27, -0.73, 10.01], [-6.26, -0.72, 13.38], [-6.26, 5.06, 13.38], [-6.26, 5.06, 16.62], [-6.26, -0.72, 16.62], [-6.25, -0.7, 19.94], [-6.25, 5.07, 19.94], [-6.26, 5.1, 23.2], [-6.26, -0.68, 23.23], [-2.49, 1.44, 6.69], [-1.23, 0.72, 6.69], [-1.26, 0.71, 10.01], [-2.51, 1.44, 10.01], [-2.5, 1.44, 13.38], [-1.25, 0.72, 13.38], [-1.25, 0.72, 16.62], [-2.5, 1.44, 16.62], [-2.49, 1.46, 19.95], [-1.24, 0.74, 19.95], [-1.25, 0.77, 23.31], [-2.5, 1.49, 23.29], [-3.74, 3.61, 6.69], [-2.49, 2.89, 6.69], [-2.51, 2.88, 10.01], [-3.76, 3.6, 10.01], [-3.75, 3.61, 13.38], [-2.5, 2.89, 13.38], [-2.5, 2.89, 16.62], [-3.75, 3.61, 16.62], [-3.74, 3.63, 19.94], [-2.49, 2.91, 19.95], [-2.5, 2.94, 23.28], [-3.75, 3.66, 23.23], [-3.74, -0.72, 6.69], [-3.74, 5.06, 6.69], [-3.76, 5.05, 10.01], [-3.76, -0.73, 10.01], [-3.75, -0.72, 13.38], [-3.75, 5.06, 13.38], [-3.75, 5.06, 16.62], [-3.75, -0.72, 16.62], [-3.74, -0.7, 19.94], [-3.74, 5.07, 19.94], [-3.75, 5.1, 23.25], [-3.75, -0.68, 23.22], [-8.74, -0.72, 6.69], [-7.49, -1.44, 6.69], [-7.52, -1.45, 10.01], [-8.77, -0.73, 10.01], [-8.76, -0.72, 13.38], [-7.51, -1.44, 13.38], [-7.51, -1.44, 16.62], [-8.76, -0.72, 16.62], [-8.75, -0.7, 19.95], [-7.5, -1.43, 19.95], [-7.5, -1.4, 23.28], [-8.76, -0.68, 23.32], [-1.23, 3.61, 6.69], [-8.74, 0.72, 6.69], [-8.77, 0.71, 10.01], [-1.26, 3.6, 10.01], [-1.25, 3.61, 13.38], [-8.76, 0.72, 13.38], [-8.76, 0.72, 16.62], [-1.25, 3.61, 16.62], [-1.24, 3.63, 19.95], [-8.75, 0.74, 19.95], [-8.76, 0.77, 23.31], [-1.25, 3.66, 23.32], [-2.49, 5.78, 6.69], [-1.23, 5.06, 6.69], [-1.26, 5.05, 10.01], [-2.51, 5.77, 10.01], [-2.5, 5.78, 13.38], [-1.25, 5.06, 13.38], [-1.25, 5.06, 16.62], [-2.5, 5.78, 16.62], [-2.49, 5.8, 19.95], [-1.24, 5.07, 19.95], [-1.25, 5.1, 23.31], [-2.5, 5.82, 23.31], [-3.47, 5.56, 48.24], [-4.4, 3.76, 49.3], [-3.82, 0.32, 49.27], [-6.19, 4.95, 48.24], [-3.43, 2.17, 47.9], [-6.62, -0.12, 47.6], [-7.12, 2.91, 47.67], [-9.25, 2.58, 46.95], [-8.63, -0.93, 46.89], [-2.63, 3.97, 46.55], [-2.11, 0.81, 46.47], [-5.86, 1.59, 46.17], [-4.34, 5.33, 45.64], [-4.88, 0.0, 44.71], [-5.46, 3.46, 44.77], [-7.46, 4.6, 44.73], [-2.48, 2.42, 44.73], [-8.81, 2.74, 44.71], [-8.22, -0.81, 44.64], [-1.85, 6.01, 43.7], [-7.87, 1.1, 43.41], [-2.24, 0.97, 42.93], [-2.73, 3.95, 42.99], [-4.97, 3.51, 42.46], [-4.4, 0.26, 42.41], [-7.13, 2.8, 41.93], [-6.64, -0.18, 41.87], [-1.5, 2.67, 41.46], [-8.77, 4.26, 41.17], [-0.51, 1.06, 40.1], [-1.1, 4.58, 40.16], [-3.12, 5.68, 40.14], [-6.88, 1.34, 40.13], [-4.49, 3.79, 40.18], [-3.9, 0.27, 40.11], [-6.23, 4.92, 39.11], [-3.49, 2.18, 38.81], [-6.61, -0.12, 38.34], [-7.11, 2.87, 38.4], [-9.35, 2.43, 37.87], [-8.78, -0.83, 37.82], [-2.75, 3.88, 37.34], [-2.26, 0.9, 37.28], [-5.88, 1.59, 36.87], [-4.39, 5.35, 36.58], [-4.88, -0.02, 35.51], [-5.48, 3.5, 35.57], [-7.5, 4.59, 35.55], [-2.5, 2.42, 35.54], [-8.87, 2.71, 35.58], [-8.28, -0.81, 35.52], [-1.85, 6.01, 34.51], [-7.87, 1.1, 34.22], [-2.24, 0.97, 33.74], [-2.73, 3.95, 33.81], [-4.97, 3.51, 33.28], [-4.4, 0.26, 33.23], [-7.13, 2.8, 32.75], [-6.64, -0.18, 32.69], [-1.5, 2.67, 32.28], [-8.78, 4.26, 32.03], [-0.53, 1.03, 30.98], [-1.14, 4.6, 31.04], [-3.17, 5.67, 30.96], [-6.9, 1.35, 30.93], [-4.53, 3.79, 30.99], [-3.93, 0.27, 30.94], [-6.29, 4.93, 29.92], [-3.48, 2.18, 29.66], [-6.7, -0.16, 29.15], [-7.24, 2.92, 29.23], [-9.45, 2.5, 28.79], [-8.82, -0.94, 28.75], [-2.81, 3.91, 28.17], [-2.25, 0.8, 28.15], [-6.1, 1.6, 27.71], [-4.55, 5.31, 27.48], [-4.74, 0.27, 26.33], [-5.39, 3.41, 26.37], [-3.45, 2.18, 26.73]], "largest_force_eV_per_A": 0.064}, "notes_on_the_results": {"warnings": ["PdS's bare levels, and so the dipole, are those of its partly filled plane, and may be far from a real surface's. So may the line-up, where the crystals hardly bond."]}, "run_times": ["structure search with the learned potential PET-MAD and D3 (212 atoms): 1,038 s on 16 vCPUs (Intel Xeon).", "r²SCAN+rVV10 potentials and edges of a bulk crystal in our DFT code, 2 runs (4 to 16 atoms): 3 to 8 s each on 16 vCPUs (AMD EPYC, Intel Xeon).", "HSE06 band edges of a bulk crystal in our DFT code, 2 runs (4 to 16 atoms): 4 to 10 s each on 16 vCPUs (AMD EPYC).", "r²SCAN+rVV10 relaxation of a slab in our DFT code, 3 runs (80 to 212 atoms): 51 to 518 s each on 16 vCPUs (AMD EPYC, Intel Xeon).", "r²SCAN+rVV10 single point of a slab in our DFT code, 3 runs (80 to 212 atoms): 54 to 369 s each on 16 vCPUs (AMD EPYC)."]}